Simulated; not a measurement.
{"series": "Adsorption of aniline on NHx-ended nitrides", "what_changes": "the nitride", "about": "These values are gathered from the members' own records, and the series may have further members that aren't given here. A pair of members is compared in the methods that have both. The methods disagree on it if two put it in opposite orders, each by more than any stated margin, and it's otherwise too close to tell if one is within that margin. Signs are counted likewise. A percentage is null where the mean size is within the margin. Agreement between methods doesn't show that they're right.", "quantities": [{"quantity": "adsorption energy, in eV", "methods_and_checks": ["Plane-wave PAW DFT, with one adsorbate in a periodic slab's cell. A learned potential proposed the poses, r²SCAN+rVV10 relaxed the best, and the other functionals took its lowest structure, which they relaxed again on metals and left as it was elsewhere, so another form may be lower in them. Each value is for the lowest structure found in which the adsorbate stays whole, counted from the clean slab and the free adsorbate, and is negative for binding. A member that reacted in every start, or in effect in its lowest structure, is missing. Reactions weren't searched for and no barrier was calculated, so a member with no remark on a lower product may be only metastable too. Members can also differ in their cell, as each one's coverage shows, and unlike surfaces in their slab's thickness and in how fully they're ended."], "members": [{"member": "AlN(0001), with NH₂ on three in four of the top Al atoms and NH₃ on the rest", "note": "1.0 per nm²; no bond to the surface; its class is unchecked against measurements", "r²SCAN+rVV10": -0.64, "rev-vdW-DF2": -0.55, "RPBE-D3": -0.66, "HSE06-D3": -0.64, "ωB97M-V": -0.71}, {"member": "β-Si₃N₄(0001) with 6.0 NH₂ and 6.0 NH per nm²", "note": "0.7 per nm²; hydrogen-bonded; its class is unchecked against measurements", "r²SCAN+rVV10": -0.67, "rev-vdW-DF2": -0.58, "RPBE-D3": -0.69, "HSE06-D3": -0.71, "ωB97M-V": -0.67}, {"member": "TiN(111), with a full layer of NH in the places of the next N", "note": "1.1 per nm²; no bond to the surface; its class is unchecked against measurements", "r²SCAN+rVV10": -0.6, "rev-vdW-DF2": -0.5, "vdW-DF2": -0.51}, {"member": "GaN(0001), with NH₂ on three in four of the top Ga atoms and NH₃ on the rest", "note": "1.0 per nm²; no bond to the surface; its class is unchecked against measurements", "r²SCAN+rVV10": -0.67, "rev-vdW-DF2": -0.56, "RPBE-D3": -0.63, "HSE06-D3": -0.66, "ωB97M-V": -0.71}, {"member": "θ-TaN(0001), with a full layer of NH in the places of the next N", "note": "1.1 per nm²; no bond to the surface; its class is unchecked against measurements", "r²SCAN+rVV10": -0.62, "rev-vdW-DF2": -0.5, "vdW-DF2": -0.51}], "agreement": {"margin": 0.05, "all methods": {"on_each_member's_sign": {"agree": 5, "disagree": 0}, "on_each_pair's_order": {"agree": 2, "disagree": 0, "too_close_to_tell": 8}}, "rev-vdW-DF2 against r²SCAN+rVV10": {"on_each_member's_sign": {"agree": 5, "disagree": 0}, "on_each_pair's_order": {"agree": 2, "disagree": 0, "too_close_to_tell": 8}, "mean_difference": 0.102, "mean_absolute_difference_as_percent_of_the_mean_size": 15.9, "mean_absolute_difference_in_changes_between_members_as_percent_of_their_mean_size": null}, "RPBE-D3 against r²SCAN+rVV10": {"on_each_member's_sign": {"agree": 3, "disagree": 0}, "on_each_pair's_order": {"agree": 0, "disagree": 0, "too_close_to_tell": 3}, "mean_difference": 0.0, "mean_absolute_difference_as_percent_of_the_mean_size": 4.0, "mean_absolute_difference_in_changes_between_members_as_percent_of_their_mean_size": null}, "HSE06-D3 against r²SCAN+rVV10": {"on_each_member's_sign": {"agree": 3, "disagree": 0}, "on_each_pair's_order": {"agree": 0, "disagree": 0, "too_close_to_tell": 3}, "mean_difference": -0.01, "mean_absolute_difference_as_percent_of_the_mean_size": 2.5, "mean_absolute_difference_in_changes_between_members_as_percent_of_their_mean_size": null}, "ωB97M-V against r²SCAN+rVV10": {"on_each_member's_sign": {"agree": 3, "disagree": 0}, "on_each_pair's_order": {"agree": 0, "disagree": 0, "too_close_to_tell": 3}, "mean_difference": -0.0367, "mean_absolute_difference_as_percent_of_the_mean_size": 5.6, "mean_absolute_difference_in_changes_between_members_as_percent_of_their_mean_size": null}, "vdW-DF2 against r²SCAN+rVV10": {"on_each_member's_sign": {"agree": 2, "disagree": 0}, "on_each_pair's_order": {"agree": 0, "disagree": 0, "too_close_to_tell": 1}, "mean_difference": 0.1, "mean_absolute_difference_as_percent_of_the_mean_size": 16.4, "mean_absolute_difference_in_changes_between_members_as_percent_of_their_mean_size": null}}}]}